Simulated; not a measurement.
{"series": "Diffusion of B as an interstitial along grain boundaries of NiSi (MnP type)", "what_changes": "the boundary", "about": "These values are gathered from the members' own records, and the series may have further members that aren't given here. A pair of members is compared in the methods that have both. The methods disagree on it if two put it in opposite orders, each by more than any stated margin, and it's otherwise too close to tell if one is within that margin. Signs are counted likewise. A percentage is null where the mean size is within the margin. Agreement between methods doesn't show that they're right.", "quantities": [{"quantity": "migration barrier in the easiest direction, in eV", "methods_and_checks": ["r²SCAN forms and saddles in the DFT code, from a learned potential's search, with the other methods as single points on those structures, scaled to their own lattices. They're at 0 K, with one defect in a small periodic cell. Each migration barrier counts from the lowest state in its own cell, so a boundary that binds the mover can have a higher one than the crystal and still carry more. A migration barrier leaves out the cost of forming the defect. Antisites weren't sought beside a guest, while one of the host's own defects stands for any small group that was found with that atom less or more. Too few measurements could be compared to pass or fail our migration barriers in conducting compounds. The mean error of r²SCAN was 1.56 eV for 3 loosely measured activation energies of guests in films of TiN (205% of their size, with all of ours too high). Such measurements disagree widely, and a film may have open gaps between its grains."], "members": [{"member": "(011) twin boundary", "r²SCAN": 0.56, "PBEsol": 0.5, "RPBE": 0.52}, {"member": "(101) twin boundary", "note": "For B as an interstitial, at the boundary: its route along [-101] passes a form with an atom on another element's site, and such routes weren't sought systematically.", "r²SCAN": 1.41, "PBEsol": 1.57, "RPBE": 1.34}, {"member": "(110) twin boundary", "note": "At the boundary its lowest form is B on Ni and what that has displaced, which in r²SCAN is 0.11 eV under the lowest listed one with no antisite. For B as an interstitial, at the boundary: its lowest form has an atom on another element's site, and might come apart. Such forms weren't sought systematically, so other cells may have one that was missed. In r²SCAN, at the relaxations' settings, it lies 0.08 eV under the lowest relaxed form with none, from which its barriers would be that much lower. Its routes don't pass that form, so its barriers assume equilibrium between the forms, and leaving it may take more. For B as an interstitial, at the boundary: its lowest form also has Ni of the clean cell over 0.7 Å from any site, as when the guest pushes an atom aside or takes its place. In RPBE, no value that counts from the lowest state at the boundary is given. Another form or spin state lies over 0.05 eV below r²SCAN's lowest there, in that method.", "r²SCAN": 0.76, "PBEsol": 0.65}, {"member": "(111) twin boundary", "r²SCAN": 1.48, "PBEsol": 1.5, "RPBE": 1.29}], "agreement": {"margin": 0.05, "all methods": {"on_each_member's_sign": {"agree": 4, "disagree": 0}, "on_each_pair's_order": {"agree": 5, "disagree": 1}}, "PBEsol against r²SCAN": {"on_each_member's_sign": {"agree": 4, "disagree": 0}, "on_each_pair's_order": {"agree": 5, "disagree": 1}, "mean_difference": 0.0025, "mean_absolute_difference_as_percent_of_the_mean_size": 8.3, "mean_absolute_difference_in_changes_between_members_as_percent_of_their_mean_size": 26.1}, "RPBE against r²SCAN": {"on_each_member's_sign": {"agree": 3, "disagree": 0}, "on_each_pair's_order": {"agree": 2, "disagree": 0, "too_close_to_tell": 1}, "mean_difference": -0.1, "mean_absolute_difference_as_percent_of_the_mean_size": 8.7, "mean_absolute_difference_in_changes_between_members_as_percent_of_their_mean_size": 16.3}}}, {"quantity": "segregation energy of the lowest state, in eV (negative where it's bound)", "methods_and_checks": ["r²SCAN forms and saddles in the DFT code, from a learned potential's search, with the other methods as single points on those structures, scaled to their own lattices. They're at 0 K, with one defect in a small periodic cell. Each migration barrier counts from the lowest state in its own cell, so a boundary that binds the mover can have a higher one than the crystal and still carry more. A migration barrier leaves out the cost of forming the defect. Antisites weren't sought beside a guest, while one of the host's own defects stands for any small group that was found with that atom less or more. Too few measurements could be compared to pass or fail our migration barriers in conducting compounds. The mean error of r²SCAN was 1.56 eV for 3 loosely measured activation energies of guests in films of TiN (205% of their size, with all of ours too high). Such measurements disagree widely, and a film may have open gaps between its grains."], "members": [{"member": "(011) twin boundary", "r²SCAN": -0.5, "PBEsol": -0.36, "RPBE": -0.46}, {"member": "(101) twin boundary", "note": "For B as an interstitial, at the boundary: its route along [-101] passes a form with an atom on another element's site, and such routes weren't sought systematically.", "r²SCAN": -2.14, "PBEsol": -2.13, "RPBE": -1.91}, {"member": "(110) twin boundary", "note": "At the boundary its lowest form is B on Ni and what that has displaced, which in r²SCAN is 0.11 eV under the lowest listed one with no antisite. For B as an interstitial, at the boundary: its lowest form has an atom on another element's site, and might come apart. Such forms weren't sought systematically, so other cells may have one that was missed. In r²SCAN, at the relaxations' settings, it lies 0.08 eV under the lowest relaxed form with none, from which its barriers would be that much lower. Its routes don't pass that form, so its barriers assume equilibrium between the forms, and leaving it may take more. For B as an interstitial, at the boundary: its lowest form also has Ni of the clean cell over 0.7 Å from any site, as when the guest pushes an atom aside or takes its place. In RPBE, no value that counts from the lowest state at the boundary is given. Another form or spin state lies over 0.05 eV below r²SCAN's lowest there, in that method.", "r²SCAN": -0.56, "PBEsol": -0.37}, {"member": "(111) twin boundary", "r²SCAN": -1.77, "PBEsol": -1.72, "RPBE": -1.56}], "agreement": {"margin": 0.05, "all methods": {"on_each_member's_sign": {"agree": 4, "disagree": 0}, "on_each_pair's_order": {"agree": 5, "disagree": 0, "too_close_to_tell": 1}}, "PBEsol against r²SCAN": {"on_each_member's_sign": {"agree": 4, "disagree": 0}, "on_each_pair's_order": {"agree": 5, "disagree": 0, "too_close_to_tell": 1}, "mean_difference": 0.0975, "mean_absolute_difference_as_percent_of_the_mean_size": 7.8, "mean_absolute_difference_in_changes_between_members_as_percent_of_their_mean_size": 10.3}, "RPBE against r²SCAN": {"on_each_member's_sign": {"agree": 3, "disagree": 0}, "on_each_pair's_order": {"agree": 3, "disagree": 0}, "mean_difference": 0.16, "mean_absolute_difference_as_percent_of_the_mean_size": 10.9, "mean_absolute_difference_in_changes_between_members_as_percent_of_their_mean_size": 11.6}}}, {"quantity": "migration barrier in the easiest direction less the perfect crystal's, in eV", "methods_and_checks": ["r²SCAN forms and saddles in the DFT code, from a learned potential's search, with the other methods as single points on those structures, scaled to their own lattices. They're at 0 K, with one defect in a small periodic cell. Each migration barrier counts from the lowest state in its own cell, so a boundary that binds the mover can have a higher one than the crystal and still carry more. A migration barrier leaves out the cost of forming the defect. Antisites weren't sought beside a guest, while one of the host's own defects stands for any small group that was found with that atom less or more. Too few measurements could be compared to pass or fail our migration barriers in conducting compounds. The mean error of r²SCAN was 1.56 eV for 3 loosely measured activation energies of guests in films of TiN (205% of their size, with all of ours too high). Such measurements disagree widely, and a film may have open gaps between its grains."], "members": [{"member": "(011) twin boundary", "r²SCAN": -0.39, "PBEsol": -0.49, "RPBE": -0.26}, {"member": "(101) twin boundary", "note": "For B as an interstitial, at the boundary: its route along [-101] passes a form with an atom on another element's site, and such routes weren't sought systematically.", "r²SCAN": 0.46, "PBEsol": 0.57, "RPBE": 0.55}, {"member": "(110) twin boundary", "note": "At the boundary its lowest form is B on Ni and what that has displaced, which in r²SCAN is 0.11 eV under the lowest listed one with no antisite. For B as an interstitial, at the boundary: its lowest form has an atom on another element's site, and might come apart. Such forms weren't sought systematically, so other cells may have one that was missed. In r²SCAN, at the relaxations' settings, it lies 0.08 eV under the lowest relaxed form with none, from which its barriers would be that much lower. Its routes don't pass that form, so its barriers assume equilibrium between the forms, and leaving it may take more. For B as an interstitial, at the boundary: its lowest form also has Ni of the clean cell over 0.7 Å from any site, as when the guest pushes an atom aside or takes its place. In RPBE, no value that counts from the lowest state at the boundary is given. Another form or spin state lies over 0.05 eV below r²SCAN's lowest there, in that method.", "r²SCAN": -0.19, "PBEsol": -0.35}, {"member": "(111) twin boundary", "r²SCAN": 0.53, "PBEsol": 0.5, "RPBE": 0.51}], "agreement": {"margin": 0.05, "all methods": {"on_each_member's_sign": {"agree": 4, "disagree": 0}, "on_each_pair's_order": {"agree": 5, "disagree": 1}}, "PBEsol against r²SCAN": {"on_each_member's_sign": {"agree": 4, "disagree": 0}, "on_each_pair's_order": {"agree": 5, "disagree": 1}, "mean_difference": -0.045, "mean_absolute_difference_as_percent_of_the_mean_size": 25.5, "mean_absolute_difference_in_changes_between_members_as_percent_of_their_mean_size": 25.8}, "RPBE against r²SCAN": {"on_each_member's_sign": {"agree": 3, "disagree": 0}, "on_each_pair's_order": {"agree": 2, "disagree": 0, "too_close_to_tell": 1}, "mean_difference": 0.0667, "mean_absolute_difference_as_percent_of_the_mean_size": 17.4, "mean_absolute_difference_in_changes_between_members_as_percent_of_their_mean_size": 16.3}}}, {"quantity": "activation energy of that mover's dilute flux in the easiest direction less the perfect crystal's, in eV (with the segregation energy counted)", "methods_and_checks": ["r²SCAN forms and saddles in the DFT code, from a learned potential's search, with the other methods as single points on those structures, scaled to their own lattices. They're at 0 K, with one defect in a small periodic cell. Each migration barrier counts from the lowest state in its own cell, so a boundary that binds the mover can have a higher one than the crystal and still carry more. A migration barrier leaves out the cost of forming the defect. Antisites weren't sought beside a guest, while one of the host's own defects stands for any small group that was found with that atom less or more. Too few measurements could be compared to pass or fail our migration barriers in conducting compounds. The mean error of r²SCAN was 1.56 eV for 3 loosely measured activation energies of guests in films of TiN (205% of their size, with all of ours too high). Such measurements disagree widely, and a film may have open gaps between its grains."], "members": [{"member": "(011) twin boundary", "r²SCAN": -0.89, "PBEsol": -0.86, "RPBE": -0.72}, {"member": "(101) twin boundary", "note": "For B as an interstitial, at the boundary: its route along [-101] passes a form with an atom on another element's site, and such routes weren't sought systematically.", "r²SCAN": -1.68, "PBEsol": -1.56, "RPBE": -1.36}, {"member": "(110) twin boundary", "note": "At the boundary its lowest form is B on Ni and what that has displaced, which in r²SCAN is 0.11 eV under the lowest listed one with no antisite. For B as an interstitial, at the boundary: its lowest form has an atom on another element's site, and might come apart. Such forms weren't sought systematically, so other cells may have one that was missed. In r²SCAN, at the relaxations' settings, it lies 0.08 eV under the lowest relaxed form with none, from which its barriers would be that much lower. Its routes don't pass that form, so its barriers assume equilibrium between the forms, and leaving it may take more. For B as an interstitial, at the boundary: its lowest form also has Ni of the clean cell over 0.7 Å from any site, as when the guest pushes an atom aside or takes its place. In RPBE, no value that counts from the lowest state at the boundary is given. Another form or spin state lies over 0.05 eV below r²SCAN's lowest there, in that method.", "r²SCAN": -0.75, "PBEsol": -0.72}, {"member": "(111) twin boundary", "r²SCAN": -1.24, "PBEsol": -1.22, "RPBE": -1.05}], "agreement": {"margin": 0.05, "all methods": {"on_each_member's_sign": {"agree": 4, "disagree": 0}, "on_each_pair's_order": {"agree": 6, "disagree": 0}}, "PBEsol against r²SCAN": {"on_each_member's_sign": {"agree": 4, "disagree": 0}, "on_each_pair's_order": {"agree": 6, "disagree": 0}, "mean_difference": 0.05, "mean_absolute_difference_as_percent_of_the_mean_size": 4.4, "mean_absolute_difference_in_changes_between_members_as_percent_of_their_mean_size": 9.6}, "RPBE against r²SCAN": {"on_each_member's_sign": {"agree": 3, "disagree": 0}, "on_each_pair's_order": {"agree": 3, "disagree": 0}, "mean_difference": 0.227, "mean_absolute_difference_as_percent_of_the_mean_size": 17.8, "mean_absolute_difference_in_changes_between_members_as_percent_of_their_mean_size": 19.0}}}]}